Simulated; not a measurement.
{"material": "Pbam PbZrO₃(001) on C2/m Al₂O₃(100)", "family": "junctions of semiconductors and insulators", "design": {"substrate": "Al2O3 C2/m", "film": "PbZrO3", "fit": 1}, "method": "One abrupt interface between two stoichiometric slabs in vacuum, at 0 K, with the film strained to the substrate. Indices are on the axes of each space group's standard setting. Each crystal was relaxed beforehand in r²SCAN+rVV10 in VASP. The learned potential PET-MAD ranked its faces and endings, and with D3 chose the arrangement, and but for magnetic metals and some other magnets set the film's thinning and inner displacements and each slab's far face, which DFT holds as they are. r²SCAN+rVV10 in our DFT code (PAW, 480 eV, dipole correction) relaxed up to 6 Å on each side of the interface, and the same atoms of each slab alone, for up to three pairs of endings. The values are those of the pair with the highest work of separation less the cost of its two cuts, which is the potential's less what the bare slabs gain in DFT. Band edges are those of the unstrained bulk crystals in HSE06, plus any spin–orbit shift from r²SCAN in VASP, lined up by the atoms' potentials in each slab's middle, and followed to the interface along any field there.", "check_against_measurements": {"summary": "The valence offsets were compared with published measurements on 103 pairs, whatever face was measured, and the conduction offsets on 40, many of them derived from measured gaps. They were 0.91 and 0.93 eV off (root mean square). Half of the valence offsets were within 0.38 eV, but 19 missed by over 1 eV, and the worst by 3.9 eV. Sorted afterwards, those with a face that is said to be made neutral by a partly filled plane, or with a warning of a field, did no better than predicting no change, and those with a gap of over 6 eV were about 1.2 eV off. The work and the dipole are unchecked. About a fifth of the library was added after this comparison: most of its magnets, ordered alloys and semimetals, every crystal of over 24 atoms, and those with Pr, Nd or a noble gas.", "properties": {"valence offset": {"bar": "missed, with a mean error in a change of 0.92 eV, against a bar of 0.35 and 1.76 for predicting no change", "least_change_taken_as_resolved": "0.95 eV"}, "conduction offset": {"bar": "missed, with a mean error in a change of 0.70 eV, against a bar of 0.35 and 1.42 for predicting no change", "least_change_taken_as_resolved": "0.95 eV"}}}, "known_limit": "Our DFT code often warns that a k-mesh, which is shifted off Γ, lacks the crystal's symmetry. For 107 bulk crystals with that warning, the HSE06 gaps were within 0.1 eV of VASP's. Its effect on the slabs is untested.", "warnings": ["Only those faces of PbZrO₃ that have small cells were tried, so it may have one of lower energy.", "Nothing tests how far the two crystals would react in time, or whether this interface could be grown. Other faces, endings or oxygen contents can give very different values."], "substrate": {"formula": "Al2O3", "space_group": "C2/m", "lattice_lengths_A": [11.754, 2.903, 5.61], "face": "(100)", "cells_in_the_ending": 1, "outer_planes_before_relaxing": "AlO₂, Al at 0.9 Å, O₂ at 2.0 Å", "on_the_relaxed_bare_face": "each element's outermost atom lies at a depth of 0.0 Å for O and 0.3 Å for Al", "hse06_gap_eV": 6.64, "r2scan_rvv10_gap_without_spin_orbit_coupling_eV": 5.57, "spin_orbit_coupling_included": false, "bare_ionisation_energy_eV": 7.94, "bare_electron_affinity_eV": 1.3}, "film": {"formula": "PbZrO3", "space_group": "Pbam", "lattice_lengths_A": [5.88, 11.804, 8.193], "face": "(001)", "cells_in_the_ending": 1, "outer_planes_before_relaxing": "Zr₄O₄, O₄ at 0.5 Å, Pb₄O₄ at 2.3 Å", "on_the_relaxed_bare_face": "each element's outermost atom lies at a depth of 0.0 Å for O, 0.6 Å for Zr and 2.4 Å for Pb", "note": "The lattice lengths are the unstrained crystal's, and the bare levels the strained film's.", "hse06_gap_eV": 3.53, "r2scan_rvv10_gap_without_spin_orbit_coupling_eV": 3.12, "spin_orbit_coupling_included": true, "bare_ionisation_energy_eV": 6.04, "bare_electron_affinity_eV": 2.51}, "fit": "1 cell of PbZrO₃(001) on 4 of Al₂O₃(100), with [100] along [001], in 65.1 Å² and 280 atoms; the film is strained by −1.6% and −4.6% in the plane and +2.5% along its normal", "values": {"valence_offset_eV": 0.67, "conduction_offset_eV": -2.44, "work_of_separation_J_per_m2": 1.83, "shortest_distance_across_A": 1.92, "interface_dipole_eV": -1.23, "alignment": "straddling (type I), with the lower conduction edge in PbZrO₃ and the higher valence edge in PbZrO₃"}, "standard_errors": {"work_of_separation_J_per_m2": 0.02, "valence_offset_eV": 0.03, "conduction_offset_eV": 0.03, "interface_dipole_eV": 0.05, "shortest_distance_across_A": 0.01}, "definitions": {"valence_offset_eV": "The film's valence edge less the substrate's.", "conduction_offset_eV": "The film's conduction edge less the substrate's.", "work_of_separation_J_per_m2": "The energy to part the interface into two relaxed slabs, with the film still strained.", "shortest_distance_across_A": "The shortest distance between an atom of the substrate and one of the film.", "interface_dipole_eV": "How far joining raises the film's levels against the substrate's, from where a common vacuum level puts them.", "standard_errors": "Rough allowances for tied endings, a field in a slab, charge in r²SCAN's bands or a semimetal's gap on the k-mesh. They aren't statistical, and leave out the method's own error."}, "search": ["the learned potential PET-MAD, with D3's dispersion, relaxed 40 placings of 3 pairs of endings, and has a work of separation of 1.84 J/m² for this one", "Al₂O₃ ends, before relaxing and in one cell of its face, in AlO₂, Al at 0.9 Å, O₂ at 2.0 Å", "PbZrO₃ ends, before relaxing and in one cell of its face, in Zr₄O₄, O₄ at 0.5 Å, Pb₄O₄ at 2.3 Å"], "other_endings": ["in the same DFT with PbZrO₃ ending in O₄, Zr₄O₄ at 0.5 Å, Pb₄O₄ at 2.4 Å, which ranks 0.02 J/m² behind: valence offset +0.73 eV, conduction offset −2.37 eV, dipole −1.14 eV and work of separation 1.80 J/m², with a bare ionisation energy of 6.07 eV for PbZrO₃ and O–Al nearest across (its joined cell's furthest atom, of O, moved 0.72 Å)", "in the same DFT with PbZrO₃ ending in Pb₄O₄, Zr₄O₄ at 1.9 Å, O₄ at 2.3 Å, which ranks 1.36 J/m² behind: valence offset +1.47 eV, conduction offset −1.64 eV, dipole −1.29 eV and work of separation 0.47 J/m², with a bare ionisation energy of 5.18 eV for PbZrO₃ and O–Al nearest across (its joined cell's furthest atom, of O, moved 0.50 Å)", "another pair of endings ties with the first, in this ranking or in the potential's alone, so its values could have come first"], "bonding": "shortest distance across 1.92 Å (O–Al, the film's atom first); contacts within 1.17 times their covalent radii and 0.7 Å of both atoms' shortest: O–Al 6.1 per nm² at 1.92–1.94 Å, Zr–O 6.1 per nm² at 2.22–2.23 Å", "structure": {"cell_A": [[0.0, 5.61, 0.0], [-11.611, 0.0, 0.0], [0.0, 0.0, 60.48]], "symbols": "O O Al Al O O Al Al O O O O Al Al O O Al Al O O O O Al Al O O Al Al O O O O Al Al O O Al Al O O O O Al Al O O Al Al O O O O Al Al O O Al Al O O O O Al Al O O Al Al O O O O Al Al O O Al Al O O O O Al Al O O Al Al O O O O Al Al O O Al Al O O O O Al Al O O Al Al O O O O Al Al O O Al Al O O O O Al Al O O Al Al O O O O Al Al O O Al Al O O O O Al Al O O Al Al O O O O Al Al O O Al Al O O Pb Pb Pb Pb O O O O O O O O Zr Zr Zr Zr O O O O Pb Pb Pb Pb O O O O O O O O Zr Zr Zr Zr O O O O Pb Pb Pb Pb O O O O O O O O Zr Zr Zr Zr O O O O Pb Pb Pb Pb O O O O O O O O Zr Zr Zr Zr O O O O Pb Pb Pb Pb O O O O O O O O Zr Zr Zr Zr O O O O Pb Pb Pb Pb O O O O O O O O Zr Zr Zr Zr O O O O", "substrate_atoms": 160, "positions_from_the_learned_potential_A": [[-7.26, 1.14, 7.02], [-7.26, 4.31, 7.04], [-8.71, 5.53, 7.28], [-7.26, 2.72, 7.86], [-8.71, 2.7, 8.87], [-8.71, 5.56, 9.09], [-7.26, 5.52, 10.06], [-8.71, 2.8, 10.75], [-7.26, 3.97, 10.84], [-7.26, 1.45, 10.95], [-8.71, 2.64, 12.7], [-5.81, 0.11, 12.83], [-7.26, 1.28, 12.87], [-8.71, 4.16, 13.64], [-7.26, 4.11, 14.62], [-7.26, 1.41, 14.73], [-8.71, 1.36, 15.71], [-7.26, 4.23, 16.48], [-8.71, 5.41, 16.52], [-5.81, 2.88, 16.65], [-7.26, 4.06, 18.4], [-7.26, 1.53, 18.53], [-8.71, 2.71, 18.57], [-7.26, 5.59, 19.34], [-8.71, 5.54, 20.32], [-8.71, 2.83, 20.43], [-7.26, 2.78, 21.41], [-8.71, 0.05, 22.18], [-7.26, 1.23, 22.22], [-7.26, 4.31, 22.35], [-8.71, 5.48, 24.11], [-5.8, 2.95, 24.22], [-7.26, 4.12, 24.26], [-8.7, 1.4, 25.05], [-7.25, 1.37, 26.04], [-7.25, 4.23, 26.11], [-5.81, 4.13, 27.09], [-7.25, 1.39, 27.93], [-5.81, 2.59, 27.9], [-5.81, 0.01, 28.09], [-4.35, 1.14, 7.02], [-4.35, 4.31, 7.04], [-5.81, 5.53, 7.28], [-4.35, 2.72, 7.86], [-5.81, 2.7, 8.87], [-5.8, 5.56, 9.09], [-4.35, 5.52, 10.06], [-5.8, 2.8, 10.75], [-4.35, 3.97, 10.84], [-4.35, 1.45, 10.95], [-5.81, 2.64, 12.7], [-2.9, 0.11, 12.83], [-4.35, 1.28, 12.87], [-5.81, 4.16, 13.64], [-4.35, 4.11, 14.62], [-4.35, 1.41, 14.73], [-5.81, 1.36, 15.71], [-4.35, 4.23, 16.48], [-5.81, 5.41, 16.52], [-2.9, 2.88, 16.65], [-4.35, 4.06, 18.4], [-4.35, 1.53, 18.53], [-5.81, 2.71, 18.57], [-4.35, 5.59, 19.34], [-5.81, 5.54, 20.32], [-5.81, 2.83, 20.43], [-4.35, 2.78, 21.41], [-5.81, 0.05, 22.18], [-4.35, 1.23, 22.22], [-4.35, 4.31, 22.35], [-5.8, 5.49, 24.11], [-2.9, 2.94, 24.21], [-4.35, 4.13, 24.26], [-5.8, 1.41, 25.05], [-4.35, 1.37, 26.04], [-4.35, 4.23, 26.12], [-2.9, 4.29, 27.09], [-4.35, 1.4, 27.93], [-2.89, 2.79, 28.08], [-2.9, 0.21, 27.93], [-1.45, 1.14, 7.02], [-1.45, 4.31, 7.04], [-2.9, 5.53, 7.28], [-1.45, 2.72, 7.86], [-2.9, 2.7, 8.87], [-2.9, 5.56, 9.09], [-1.45, 5.52, 10.06], [-2.9, 2.8, 10.75], [-1.45, 3.97, 10.84], [-1.45, 1.45, 10.95], [-2.9, 2.64, 12.7], [-0.0, 0.11, 12.83], [-1.45, 1.28, 12.87], [-2.9, 4.16, 13.64], [-1.45, 4.11, 14.62], [-1.45, 1.41, 14.73], [-2.9, 1.36, 15.71], [-1.45, 4.23, 16.48], [-2.9, 5.41, 16.52], [-0.0, 2.88, 16.65], [-1.45, 4.06, 18.4], [-1.45, 1.53, 18.53], [-2.9, 2.71, 18.57], [-1.45, 5.59, 19.34], [-2.9, 5.54, 20.32], [-2.9, 2.83, 20.43], [-1.45, 2.78, 21.41], [-2.9, 0.05, 22.18], [-1.45, 1.23, 22.22], [-1.45, 4.31, 22.35], [-2.9, 5.48, 24.11], [-11.61, 2.95, 24.22], [-1.45, 4.12, 24.26], [-2.9, 1.4, 25.05], [-1.45, 1.37, 26.04], [-1.45, 4.23, 26.12], [-11.61, 4.13, 27.09], [-1.45, 1.4, 27.93], [-0.0, 2.59, 27.9], [-0.01, 0.01, 28.09], [-10.16, 1.14, 7.02], [-10.16, 4.31, 7.04], [-11.61, 5.53, 7.28], [-10.16, 2.72, 7.86], [-11.61, 2.7, 8.87], [-11.61, 5.56, 9.09], [-10.16, 5.52, 10.06], [-11.61, 2.8, 10.75], [-10.16, 3.97, 10.84], [-10.16, 1.45, 10.95], [-11.61, 2.64, 12.7], [-8.71, 0.11, 12.83], [-10.16, 1.28, 12.87], [0.0, 4.16, 13.64], [-10.16, 4.11, 14.62], [-10.16, 1.41, 14.73], [0.0, 1.36, 15.71], [-10.16, 4.23, 16.48], [0.0, 5.41, 16.52], [-8.71, 2.88, 16.65], [-10.16, 4.06, 18.4], [-10.16, 1.53, 18.53], [0.0, 2.71, 18.57], [-10.16, 5.59, 19.34], [0.0, 5.54, 20.32], [0.0, 2.83, 20.43], [-10.16, 2.78, 21.41], [0.0, 0.05, 22.18], [-10.16, 1.23, 22.22], [-10.16, 4.31, 22.35], [-11.61, 5.49, 24.11], [-8.71, 2.94, 24.21], [-10.16, 4.12, 24.26], [-11.61, 1.4, 25.05], [-10.16, 1.37, 26.04], [-10.16, 4.23, 26.12], [-8.71, 4.29, 27.09], [-10.15, 1.4, 27.93], [-8.7, 2.79, 28.08], [-8.7, 0.2, 27.93], [-0.12, 3.11, 53.46], [-2.81, 5.38, 53.46], [-8.61, 0.29, 53.45], [-5.93, 2.59, 53.45], [-2.38, 3.18, 53.24], [-0.55, 5.31, 53.24], [-6.34, 0.38, 53.24], [-8.2, 2.49, 53.24], [-10.51, 3.8, 51.58], [-4.02, 4.7, 51.57], [-4.72, 1.89, 51.56], [-9.83, 1.0, 51.56], [-8.74, 2.81, 51.23], [-5.8, 0.06, 51.23], [-2.93, 2.86, 51.23], [-11.61, 0.01, 51.23], [-7.26, 4.24, 51.17], [-1.47, 1.43, 51.14], [-1.46, 4.24, 50.62], [-7.28, 1.43, 50.63], [-0.07, 3.0, 49.12], [-2.86, 5.49, 49.13], [-8.66, 0.18, 49.12], [-5.87, 2.68, 49.13], [-3.32, 2.91, 49.14], [-11.22, 5.57, 49.14], [-5.43, 0.1, 49.14], [-9.11, 2.79, 49.14], [-1.47, 4.24, 47.5], [-7.27, 1.44, 47.5], [-7.27, 4.25, 47.19], [-1.46, 1.44, 47.22], [-5.81, 0.03, 47.05], [-8.73, 2.85, 47.05], [-0.01, 0.05, 47.05], [-2.92, 2.83, 47.05], [-4.17, 4.49, 46.76], [-10.37, 3.99, 46.76], [-9.98, 1.19, 46.77], [-4.56, 1.69, 46.77], [-11.6, 2.98, 44.94], [-2.93, 5.5, 44.94], [-8.7, 0.17, 44.94], [-5.83, 2.71, 44.95], [-2.54, 3.11, 44.94], [-0.39, 5.37, 44.94], [-6.18, 0.33, 44.94], [-8.35, 2.55, 44.94], [-10.36, 4.0, 43.12], [-4.16, 4.5, 43.12], [-4.57, 1.7, 43.1], [-9.98, 1.2, 43.12], [-8.73, 2.85, 42.83], [-5.8, 0.03, 42.83], [-2.92, 2.83, 42.84], [-0.01, 0.05, 42.83], [-7.26, 4.24, 42.69], [-1.47, 1.43, 42.66], [-1.46, 4.24, 42.38], [-7.28, 1.43, 42.38], [-0.04, 3.03, 40.74], [-2.89, 5.45, 40.75], [-8.67, 0.21, 40.74], [-5.87, 2.66, 40.75], [-3.31, 2.95, 40.74], [-11.23, 5.53, 40.74], [-5.45, 0.11, 40.74], [-9.09, 2.77, 40.74], [-1.47, 4.24, 39.11], [-7.27, 1.44, 39.1], [-7.27, 4.25, 38.79], [-1.46, 1.44, 38.82], [-5.81, 0.03, 38.65], [-8.73, 2.85, 38.65], [-0.01, 0.05, 38.65], [-2.92, 2.83, 38.65], [-4.17, 4.49, 38.37], [-10.37, 3.99, 38.36], [-9.98, 1.19, 38.37], [-4.56, 1.69, 38.38], [-11.6, 2.98, 36.54], [-2.93, 5.5, 36.55], [-8.7, 0.17, 36.54], [-5.83, 2.71, 36.55], [-2.54, 3.11, 36.54], [-0.39, 5.37, 36.54], [-6.18, 0.33, 36.54], [-8.35, 2.55, 36.54], [-9.98, 4.37, 34.43], [-4.08, 4.54, 34.46], [-4.68, 1.75, 34.7], [-10.37, 1.58, 34.81], [-8.68, 2.78, 34.43], [-5.85, 0.04, 34.44], [-2.89, 2.79, 34.45], [-0.03, 0.05, 34.44], [-6.96, 3.89, 34.25], [-1.8, 1.08, 34.45], [-1.22, 3.95, 34.08], [-7.67, 0.98, 34.34], [-11.57, 2.93, 32.22], [-2.9, 5.59, 32.4], [-8.76, 0.02, 32.37], [-5.72, 2.86, 32.26], [-3.08, 2.46, 32.35], [-11.47, 0.32, 32.36], [-5.69, 0.34, 32.36], [-8.83, 2.45, 32.34], [-1.42, 4.19, 30.7], [-7.25, 1.4, 29.87], [-7.23, 4.2, 30.67], [-1.45, 1.41, 29.88], [-5.8, 5.61, 30.3], [-8.7, 2.84, 30.29], [-11.6, 0.01, 30.3], [-2.9, 2.83, 30.3], [-4.36, 4.21, 30.57], [-10.19, 4.18, 30.53], [-10.15, 1.4, 29.85], [-4.36, 1.42, 29.85]], "relaxed_positions_A": [[-7.26, 1.14, 7.02], [-7.26, 4.31, 7.04], [-8.71, 5.53, 7.28], [-7.26, 2.72, 7.86], [-8.71, 2.7, 8.87], [-8.71, 5.56, 9.09], [-7.26, 5.52, 10.06], [-8.71, 2.8, 10.75], [-7.26, 3.97, 10.84], [-7.26, 1.45, 10.95], [-8.71, 2.64, 12.7], [-5.81, 0.11, 12.83], [-7.26, 1.28, 12.87], [-8.71, 4.16, 13.64], [-7.26, 4.11, 14.62], [-7.26, 1.41, 14.73], [-8.71, 1.36, 15.71], [-7.26, 4.23, 16.48], [-8.71, 5.41, 16.52], [-5.81, 2.88, 16.65], [-7.26, 4.06, 18.4], [-7.26, 1.53, 18.53], [-8.71, 2.71, 18.57], [-7.26, 5.59, 19.34], [-8.71, 5.54, 20.32], [-8.71, 2.83, 20.43], [-7.26, 2.78, 21.41], [-8.71, 0.05, 22.18], [-7.26, 1.23, 22.22], [-7.26, 4.31, 22.35], [-8.71, 5.48, 24.11], [-5.8, 2.95, 24.23], [-7.26, 4.12, 24.27], [-8.71, 1.4, 25.06], [-7.26, 1.37, 26.05], [-7.26, 4.23, 26.12], [-5.8, 4.13, 27.09], [-7.26, 1.39, 27.94], [-5.81, 2.59, 27.91], [-5.81, 0.01, 28.09], [-4.35, 1.14, 7.02], [-4.35, 4.31, 7.04], [-5.81, 5.53, 7.28], [-4.35, 2.72, 7.86], [-5.81, 2.7, 8.87], [-5.8, 5.56, 9.09], [-4.35, 5.52, 10.06], [-5.8, 2.8, 10.75], [-4.35, 3.97, 10.84], [-4.35, 1.45, 10.95], [-5.81, 2.64, 12.7], [-2.9, 0.11, 12.83], [-4.35, 1.28, 12.87], [-5.81, 4.16, 13.64], [-4.35, 4.11, 14.62], [-4.35, 1.41, 14.73], [-5.81, 1.36, 15.71], [-4.35, 4.23, 16.48], [-5.81, 5.41, 16.52], [-2.9, 2.88, 16.65], [-4.35, 4.06, 18.4], [-4.35, 1.53, 18.53], [-5.81, 2.71, 18.57], [-4.35, 5.59, 19.34], [-5.81, 5.54, 20.32], [-5.81, 2.83, 20.43], [-4.35, 2.78, 21.41], [-5.81, 0.05, 22.18], [-4.35, 1.23, 22.22], [-4.35, 4.31, 22.35], [-5.8, 5.49, 24.11], [-2.9, 2.94, 24.22], [-4.35, 4.12, 24.27], [-5.8, 1.4, 25.06], [-4.35, 1.37, 26.05], [-4.35, 4.23, 26.12], [-2.9, 4.29, 27.09], [-4.35, 1.4, 27.95], [-2.9, 2.79, 28.08], [-2.9, 0.2, 27.94], [-1.45, 1.14, 7.02], [-1.45, 4.31, 7.04], [-2.9, 5.53, 7.28], [-1.45, 2.72, 7.86], [-2.9, 2.7, 8.87], [-2.9, 5.56, 9.09], [-1.45, 5.52, 10.06], [-2.9, 2.8, 10.75], [-1.45, 3.97, 10.84], [-1.45, 1.45, 10.95], [-2.9, 2.64, 12.7], [0.0, 0.11, 12.83], [-1.45, 1.28, 12.87], [-2.9, 4.16, 13.64], [-1.45, 4.11, 14.62], [-1.45, 1.41, 14.73], [-2.9, 1.36, 15.71], [-1.45, 4.23, 16.48], [-2.9, 5.41, 16.52], [0.0, 2.88, 16.65], [-1.45, 4.06, 18.4], [-1.45, 1.53, 18.53], [-2.9, 2.71, 18.57], [-1.45, 5.59, 19.34], [-2.9, 5.54, 20.32], [-2.9, 2.83, 20.43], [-1.45, 2.78, 21.41], [-2.9, 0.05, 22.18], [-1.45, 1.23, 22.22], [-1.45, 4.31, 22.35], [-2.9, 5.48, 24.11], [-11.61, 2.95, 24.23], [-1.45, 4.12, 24.27], [-2.9, 1.4, 25.06], [-1.45, 1.37, 26.05], [-1.45, 4.23, 26.12], [-11.61, 4.13, 27.09], [-1.45, 1.4, 27.94], [-0.0, 2.59, 27.91], [-0.01, 0.02, 28.09], [-10.16, 1.14, 7.02], [-10.16, 4.31, 7.04], [-11.61, 5.53, 7.28], [-10.16, 2.72, 7.86], [-11.61, 2.7, 8.87], [-11.61, 5.56, 9.09], [-10.16, 5.52, 10.06], [-11.61, 2.8, 10.75], [-10.16, 3.97, 10.84], [-10.16, 1.45, 10.95], [-11.61, 2.64, 12.7], [-8.71, 0.11, 12.83], [-10.16, 1.28, 12.87], [0.0, 4.16, 13.64], [-10.16, 4.11, 14.62], [-10.16, 1.41, 14.73], [0.0, 1.36, 15.71], [-10.16, 4.23, 16.48], [0.0, 5.41, 16.52], [-8.71, 2.88, 16.65], [-10.16, 4.06, 18.4], [-10.16, 1.53, 18.53], [0.0, 2.71, 18.57], [-10.16, 5.59, 19.34], [0.0, 5.54, 20.32], [0.0, 2.83, 20.43], [-10.16, 2.78, 21.41], [0.0, 0.05, 22.18], [-10.16, 1.23, 22.22], [-10.16, 4.31, 22.35], [-11.61, 5.49, 24.11], [-8.71, 2.94, 24.22], [-10.16, 4.12, 24.27], [-11.61, 1.4, 25.06], [-10.16, 1.37, 26.05], [-10.16, 4.23, 26.12], [-8.71, 4.29, 27.09], [-10.16, 1.39, 27.94], [-8.7, 2.78, 28.07], [-8.7, 0.2, 27.94], [-0.12, 3.11, 53.47], [-2.81, 5.38, 53.46], [-8.61, 0.29, 53.45], [-5.93, 2.58, 53.45], [-2.38, 3.18, 53.24], [-0.55, 5.31, 53.24], [-6.34, 0.38, 53.24], [-8.2, 2.49, 53.24], [-10.51, 3.8, 51.58], [-4.02, 4.69, 51.57], [-4.72, 1.89, 51.56], [-9.83, 1.0, 51.57], [-8.74, 2.81, 51.24], [-5.8, 0.06, 51.24], [-2.93, 2.86, 51.23], [-11.61, 0.01, 51.23], [-7.26, 4.24, 51.17], [-1.47, 1.43, 51.15], [-1.46, 4.24, 50.63], [-7.28, 1.43, 50.63], [-0.07, 3.0, 49.12], [-2.86, 5.48, 49.13], [-8.67, 0.18, 49.12], [-5.87, 2.68, 49.13], [-3.32, 2.91, 49.14], [-11.22, 5.57, 49.14], [-5.43, 0.09, 49.14], [-9.11, 2.79, 49.14], [-1.47, 4.24, 47.51], [-7.27, 1.44, 47.5], [-7.27, 4.24, 47.19], [-1.46, 1.44, 47.22], [-5.81, 0.03, 47.05], [-8.73, 2.85, 47.05], [-0.01, 0.05, 47.05], [-2.92, 2.83, 47.05], [-4.17, 4.49, 46.77], [-10.37, 3.99, 46.77], [-9.98, 1.19, 46.77], [-4.57, 1.69, 46.78], [-11.6, 2.98, 44.94], [-2.93, 5.5, 44.95], [-8.7, 0.17, 44.94], [-5.83, 2.71, 44.95], [-2.55, 3.11, 44.95], [-0.39, 5.37, 44.94], [-6.18, 0.33, 44.94], [-8.35, 2.55, 44.94], [-10.36, 4.0, 43.13], [-4.16, 4.5, 43.12], [-4.57, 1.7, 43.11], [-9.98, 1.19, 43.12], [-8.73, 2.85, 42.84], [-5.81, 0.03, 42.84], [-2.92, 2.83, 42.84], [-0.01, 0.05, 42.84], [-7.26, 4.24, 42.7], [-1.47, 1.43, 42.67], [-1.46, 4.24, 42.38], [-7.28, 1.43, 42.39], [-0.04, 3.03, 40.74], [-2.89, 5.45, 40.75], [-8.67, 0.21, 40.74], [-5.87, 2.66, 40.75], [-3.31, 2.95, 40.75], [-11.23, 5.53, 40.75], [-5.45, 0.11, 40.75], [-9.09, 2.77, 40.75], [-1.47, 4.24, 39.11], [-7.27, 1.44, 39.1], [-7.27, 4.24, 38.79], [-1.46, 1.44, 38.82], [-5.81, 0.03, 38.66], [-8.73, 2.85, 38.66], [-0.01, 0.05, 38.65], [-2.92, 2.83, 38.65], [-4.17, 4.49, 38.37], [-10.37, 3.99, 38.37], [-9.98, 1.19, 38.38], [-4.57, 1.69, 38.38], [-11.6, 2.98, 36.54], [-2.93, 5.5, 36.55], [-8.7, 0.17, 36.54], [-5.83, 2.71, 36.55], [-2.55, 3.11, 36.55], [-0.39, 5.37, 36.55], [-6.18, 0.33, 36.55], [-8.35, 2.55, 36.55], [-9.99, 4.36, 34.4], [-4.08, 4.53, 34.46], [-4.68, 1.75, 34.69], [-10.37, 1.58, 34.8], [-8.68, 2.77, 34.44], [-5.85, 0.04, 34.45], [-2.88, 2.79, 34.45], [-0.04, 0.05, 34.45], [-6.96, 3.89, 34.26], [-1.8, 1.08, 34.45], [-1.22, 3.95, 34.09], [-7.66, 0.98, 34.33], [-11.55, 2.91, 32.26], [-2.91, 5.59, 32.38], [-8.76, 0.01, 32.37], [-5.72, 2.85, 32.29], [-3.08, 2.46, 32.35], [-11.49, 0.34, 32.36], [-5.69, 0.35, 32.37], [-8.83, 2.45, 32.34], [-1.43, 4.19, 30.72], [-7.25, 1.4, 29.87], [-7.24, 4.2, 30.69], [-1.45, 1.41, 29.88], [-5.8, 5.6, 30.31], [-8.7, 2.84, 30.3], [-11.6, 0.0, 30.31], [-2.9, 2.83, 30.3], [-4.34, 4.22, 30.57], [-10.18, 4.19, 30.54], [-10.15, 1.4, 29.86], [-4.36, 1.42, 29.86]], "largest_force_eV_per_A": 0.06}, "notes_on_the_results": {"warnings": ["In the slab of PbZrO₃, the elements' potentials have shifted from the bulk's by amounts that differ by 0.31 eV, and their mean places its edges."]}, "run_times": ["structure search with the learned potential PET-MAD and D3 (280 atoms): 997 s on 16 vCPUs (AMD EPYC).", "r²SCAN+rVV10 potentials and edges of a bulk crystal in our DFT code, 2 runs (10 to 40 atoms): 5 to 16 s each on 16 vCPUs (Intel Xeon).", "HSE06 band edges of a bulk crystal in our DFT code (10 atoms): 27 s on 16 vCPUs (Intel Xeon).", "HSE06 band edges of a bulk crystal in our DFT code (40 atoms): 50 s on 60 vCPUs (AMD EPYC).", "r²SCAN+rVV10 relaxation of a slab in our DFT code, 7 runs (120 to 280 atoms): 120 to 928 s each on 16 vCPUs (AMD EPYC, Intel Xeon).", "r²SCAN+rVV10 single point of a slab in our DFT code, 7 runs (120 to 280 atoms): 72 to 360 s each on 16 vCPUs (AMD EPYC, Intel Xeon)."]}